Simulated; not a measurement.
{"formula": "CaPtP2O7", "space_group": "Imma", "property": "infrared spectrum", "method": {"name": "r²SCAN, from the harmonic vibrations at Γ and the Born charges", "program": "dft", "known_error": "In our tests of r²SCAN on 200 measured infrared and Raman lines of 41 crystals, half of the frequencies were within 1.6% and nine in ten within 7%, soft ones worst, but no intensity was compared with a measurement."}, "notes": ["By symmetry, the optical modes are 8Ag + 5B1g + 6B2g + 8B3g, seen in Raman spectra alone; 11B1u + 10B2u + 8B3u, seen in infrared spectra alone; and 7Au, seen in neither.", "Only a few kinds of bond are examined in naming a mode's motion, so it may also stretch others.", "The lines are at their harmonic, transverse frequencies. Stability away from Γ wasn't calculated. Intensities are areas, averaged over directions and for a mole of the formula as it's written. A relative one has the largest as 100, and is null where symmetry forbids the line. Brackets give the direction of the field that is absorbed. Only the main shares of the kinetic energy are given.", "The values leave out spin–orbit coupling."], "caution": "The crystal's structure or ground state is in some doubt; see the notes after the results.", "values": {"infrared_active_lines": 29, "strongest_line_cm-1": 980, "its_intensity_km_per_mol": 1569, "total_intensity_km_per_mol": 7149, "highest_polar_longitudinal_frequency_cm-1": 1287, "lines": [{"frequency_cm-1": 58, "symmetry": "B3u (∥ a)", "relative_intensity": 3, "raman_active": false, "kinetic_energy": "Pt 56%, O 36%"}, {"frequency_cm-1": 93, "symmetry": "Au", "relative_intensity": null, "raman_active": false, "kinetic_energy": "Pt 69%, O 20%"}, {"frequency_cm-1": 123, "symmetry": "B3u (∥ a)", "relative_intensity": 10, "raman_active": false, "kinetic_energy": "Ca 64%, Pt 21%"}, {"frequency_cm-1": 124, "symmetry": "B3g", "relative_intensity": null, "raman_active": true, "kinetic_energy": "O 62%, P 38%", "motion": "shifts P₂O₇ groups"}, {"frequency_cm-1": 130, "symmetry": "Au", "relative_intensity": null, "raman_active": false, "kinetic_energy": "Ca 71%, O 15%"}, {"frequency_cm-1": 134, "symmetry": "B2u (∥ b)", "relative_intensity": 0, "raman_active": false, "kinetic_energy": "O 40%, Ca 27%, Pt 17%"}, {"frequency_cm-1": 137, "symmetry": "B1g", "relative_intensity": null, "raman_active": true, "kinetic_energy": "O 78%, P 22%", "motion": "turns P₂O₇ groups"}, {"frequency_cm-1": 141, "symmetry": "B1u (∥ c)", "relative_intensity": 0, "raman_active": false, "kinetic_energy": "Pt 51%, Ca 36%"}, {"frequency_cm-1": 153, "symmetry": "B2g", "relative_intensity": null, "raman_active": true, "kinetic_energy": "O 66%, P 34%", "motion": "shifts P₂O₇ groups"}, {"frequency_cm-1": 159, "symmetry": "B1u (∥ c)", "relative_intensity": 1, "raman_active": false, "kinetic_energy": "Ca 55%, Pt 42%"}, {"frequency_cm-1": 178, "symmetry": "B2u (∥ b)", "relative_intensity": 9, "raman_active": false, "kinetic_energy": "Ca 67%, O 21%"}, {"frequency_cm-1": 182, "symmetry": "B2g", "relative_intensity": null, "raman_active": true, "kinetic_energy": "O 100%", "motion": "turns P₂O₇ groups"}, {"frequency_cm-1": 186, "symmetry": "B3u (∥ a)", "relative_intensity": 3, "raman_active": false, "kinetic_energy": "O 74%, Pt 23%", "motion": "bends P₂O₇ groups"}, {"frequency_cm-1": 187, "symmetry": "Ag", "relative_intensity": null, "raman_active": true, "kinetic_energy": "O 69%, P 31%", "motion": "shifts P₂O₇ groups"}, {"frequency_cm-1": 199, "symmetry": "B1g", "relative_intensity": null, "raman_active": true, "kinetic_energy": "O 100%", "motion": "bends P₂O₇ groups"}, {"frequency_cm-1": 207, "symmetry": "B3u (∥ a)", "relative_intensity": 6, "raman_active": false, "kinetic_energy": "O 47%, Pt 36%"}, {"frequency_cm-1": 208, "symmetry": "B1u (∥ c)", "relative_intensity": 2, "raman_active": false, "kinetic_energy": "Ca 46%, Pt 41%"}, {"frequency_cm-1": 220, "symmetry": "Au", "relative_intensity": null, "raman_active": false, "kinetic_energy": "O 56%, Pt 17%", "motion": "turns P₂O₇ groups"}, {"frequency_cm-1": 223, "symmetry": "B2u (∥ b)", "relative_intensity": 9, "raman_active": false, "kinetic_energy": "Ca 68%, Pt 19%"}, {"frequency_cm-1": 241, "symmetry": "B1u (∥ c)", "relative_intensity": 1, "raman_active": false, "kinetic_energy": "O 49%, Ca 33%"}, {"frequency_cm-1": 282, "symmetry": "B3u (∥ a)", "relative_intensity": 0, "raman_active": false, "kinetic_energy": "O 73%"}, {"frequency_cm-1": 289, "symmetry": "Au", "relative_intensity": null, "raman_active": false, "kinetic_energy": "O 94%", "motion": "bends P₂O₇ groups"}, {"frequency_cm-1": 296, "symmetry": "Ag", "relative_intensity": null, "raman_active": true, "kinetic_energy": "O 95%", "motion": "bends P₂O₇ groups"}, {"frequency_cm-1": 301, "symmetry": "B3g", "relative_intensity": null, "raman_active": true, "kinetic_energy": "O 99%", "motion": "bends P₂O₇ groups"}, {"frequency_cm-1": 302, "symmetry": "B1u (∥ c)", "relative_intensity": 15, "raman_active": false, "kinetic_energy": "O 87%", "motion": "bends P₂O₇ groups"}, {"frequency_cm-1": 309, "symmetry": "B2g", "relative_intensity": null, "raman_active": true, "kinetic_energy": "O 100%", "motion": "bends P₂O₇ groups"}, {"frequency_cm-1": 330, "symmetry": "B3g", "relative_intensity": null, "raman_active": true, "kinetic_energy": "O 55%, P 45%"}, {"frequency_cm-1": 357, "symmetry": "B2u (∥ b)", "relative_intensity": 1, "raman_active": false, "kinetic_energy": "O 76%, P 20%", "motion": "bends P₂O₇ groups"}, {"frequency_cm-1": 366, "symmetry": "B2u (∥ b)", "relative_intensity": 2, "raman_active": false, "kinetic_energy": "O 54%, Ca 22%, P 16%"}, {"frequency_cm-1": 381, "symmetry": "B1g", "relative_intensity": null, "raman_active": true, "kinetic_energy": "O 79%, P 21%", "motion": "bends P₂O₇ groups"}, {"frequency_cm-1": 401, "symmetry": "B1u (∥ c)", "relative_intensity": 7, "raman_active": false, "kinetic_energy": "O 55%, P 30%", "motion": "bends P₂O₇ groups"}, {"frequency_cm-1": 415, "symmetry": "Ag", "relative_intensity": null, "raman_active": true, "kinetic_energy": "O 64%, P 36%", "motion": "bends P₂O₇ groups"}, {"frequency_cm-1": 426, "symmetry": "Au", "relative_intensity": null, "raman_active": false, "kinetic_energy": "O 72%, P 22%", "motion": "bends P₂O₇ groups"}, {"frequency_cm-1": 461, "symmetry": "Ag", "relative_intensity": null, "raman_active": true, "kinetic_energy": "O 90%", "motion": "bends P₂O₇ groups"}, {"frequency_cm-1": 469, "symmetry": "B1u (∥ c)", "relative_intensity": 8, "raman_active": false, "kinetic_energy": "O 87%", "motion": "bends P₂O₇ groups"}, {"frequency_cm-1": 480, "symmetry": "B2u (∥ b)", "relative_intensity": 13, "raman_active": false, "kinetic_energy": "O 56%, P 41%", "motion": "bends P₂O₇ groups"}, {"frequency_cm-1": 481, "symmetry": "B3g", "relative_intensity": null, "raman_active": true, "kinetic_energy": "O 64%, P 36%", "motion": "bends P₂O₇ groups"}, {"frequency_cm-1": 509, "symmetry": "B3u (∥ a)", "relative_intensity": 3, "raman_active": false, "kinetic_energy": "O 91%", "motion": "bends P₂O₇ groups"}, {"frequency_cm-1": 528, "symmetry": "B2g", "relative_intensity": null, "raman_active": true, "kinetic_energy": "O 95%", "motion": "bends P₂O₇ groups"}, {"frequency_cm-1": 572, "symmetry": "B1g", "relative_intensity": null, "raman_active": true, "kinetic_energy": "O 84%, P 16%", "motion": "bends P₂O₇ groups"}, {"frequency_cm-1": 599, "symmetry": "B2g", "relative_intensity": null, "raman_active": true, "kinetic_energy": "O 81%, P 19%", "motion": "bends P₂O₇ groups"}, {"frequency_cm-1": 603, "symmetry": "B3u (∥ a)", "relative_intensity": 8, "raman_active": false, "kinetic_energy": "O 79%, P 17%", "motion": "bends P₂O₇ groups"}, {"frequency_cm-1": 608, "symmetry": "B3g", "relative_intensity": null, "raman_active": true, "kinetic_energy": "O 84%, P 16%", "motion": "bends P₂O₇ groups"}, {"frequency_cm-1": 616, "symmetry": "Au", "relative_intensity": null, "raman_active": false, "kinetic_energy": "O 84%", "motion": "bends P₂O₇ groups"}, {"frequency_cm-1": 621, "symmetry": "B2u (∥ b)", "relative_intensity": 29, "raman_active": false, "kinetic_energy": "O 85%", "motion": "bends P₂O₇ groups"}, {"frequency_cm-1": 636, "symmetry": "B1u (∥ c)", "relative_intensity": 14, "raman_active": false, "kinetic_energy": "O 86%", "motion": "bends P₂O₇ groups"}, {"frequency_cm-1": 652, "symmetry": "Ag", "relative_intensity": null, "raman_active": true, "kinetic_energy": "O 94%", "motion": "bends P₂O₇ groups"}, {"frequency_cm-1": 731, "symmetry": "B1u (∥ c)", "relative_intensity": 5, "raman_active": false, "kinetic_energy": "O 54%, P 46%", "motion": "stretches P–O symmetrically"}, {"frequency_cm-1": 762, "symmetry": "Ag", "relative_intensity": null, "raman_active": true, "kinetic_energy": "O 56%, P 44%", "motion": "stretches P–O symmetrically"}, {"frequency_cm-1": 891, "symmetry": "B2u (∥ b)", "relative_intensity": 15, "raman_active": false, "kinetic_energy": "O 80%, P 20%", "motion": "stretches P–O"}, {"frequency_cm-1": 902, "symmetry": "B3g", "relative_intensity": null, "raman_active": true, "kinetic_energy": "O 79%, P 21%", "motion": "stretches P–O"}, {"frequency_cm-1": 968, "symmetry": "B3g", "relative_intensity": null, "raman_active": true, "kinetic_energy": "O 94%", "motion": "stretches P–O antisymmetrically"}, {"frequency_cm-1": 969, "symmetry": "B1u (∥ c)", "relative_intensity": 48, "raman_active": false, "kinetic_energy": "O 75%, P 25%", "motion": "stretches P–O"}, {"frequency_cm-1": 975, "symmetry": "B2u (∥ b)", "relative_intensity": 17, "raman_active": false, "kinetic_energy": "O 95%", "motion": "stretches P–O"}, {"frequency_cm-1": 980, "symmetry": "B3u (∥ a)", "relative_intensity": 100, "raman_active": false, "kinetic_energy": "O 59%, P 40%", "motion": "stretches P–O antisymmetrically"}, {"frequency_cm-1": 984, "symmetry": "Au", "relative_intensity": null, "raman_active": false, "kinetic_energy": "O 59%, P 41%", "motion": "stretches P–O antisymmetrically"}, {"frequency_cm-1": 993, "symmetry": "B1g", "relative_intensity": null, "raman_active": true, "kinetic_energy": "O 59%, P 41%", "motion": "stretches P–O antisymmetrically"}, {"frequency_cm-1": 1003, "symmetry": "Ag", "relative_intensity": null, "raman_active": true, "kinetic_energy": "O 72%, P 28%", "motion": "stretches P–O"}, {"frequency_cm-1": 1046, "symmetry": "B2g", "relative_intensity": null, "raman_active": true, "kinetic_energy": "O 58%, P 42%", "motion": "stretches P–O antisymmetrically"}, {"frequency_cm-1": 1221, "symmetry": "B3g", "relative_intensity": null, "raman_active": true, "kinetic_energy": "O 63%, P 37%", "motion": "stretches P–O antisymmetrically"}, {"frequency_cm-1": 1224, "symmetry": "B1u (∥ c)", "relative_intensity": 75, "raman_active": false, "kinetic_energy": "O 61%, P 39%", "motion": "stretches P–O antisymmetrically"}, {"frequency_cm-1": 1232, "symmetry": "B2u (∥ b)", "relative_intensity": 49, "raman_active": false, "kinetic_energy": "O 60%, P 40%", "motion": "stretches P–O antisymmetrically"}, {"frequency_cm-1": 1249, "symmetry": "Ag", "relative_intensity": null, "raman_active": true, "kinetic_energy": "O 60%, P 40%", "motion": "stretches P–O antisymmetrically"}]}, "structure": {"cell": {"a": 5.938, "b": 12.95, "c": 7.252}, "sites": [["Ca", "4a", 0, 0, 0], ["Pt", "4c", 0.25, 0.25, 0.25], ["P", "8h", 0, 0.1392, 0.561], ["O", "4e", 0, 0.25, 0.6608], ["O", "8h", 0, 0.0574, 0.7037], ["O", "16j", 0.2178, 0.1361, 0.4434]], "relaxed_in": "r²SCAN", "starting_structure": "a guess, made by putting other elements into another crystal's structure, and relaxing or resizing it with learned potentials"}, "ground_state": {"method": "r²SCAN", "program": "dft", "energy_above_hull_meV_per_atom": 9, "magnetic_order": "none"}, "notes_on_the_results": {"notes": ["The Born charges, as means over directions and each element's atoms, are 2.82 for Ca, 1.49 for Pt, 3.56 for P and −1.63 for O. A line's dipole needn't follow from the mean Born charges, since their principal values run from 0.54 to 2.16 for Pt and from −2.89 to −0.74 for O.", "The remaining notes are on the crystal's structure and ground state.", "The crystal's relaxation began in space group Pnma with 44 atoms in the primitive cell, and ended within 0.03 Å of the higher symmetry of space group Imma.", "In our tests on compounds of Rh, Ir, Pd, Pt or Au with oxygen or a halogen, so narrow a gap in r²SCAN was typically 45 to 65% narrower than HSE06's, which may itself be too wide."]}, "run_times": {"this_property": ["r²SCAN DFPT Γ-point phonons, permittivity and Born charges with their ground state (22 atoms, 135 k-points, 540-point k-mesh for the density and further k-points of its own for the field's response): 8.3 min on 16 vCPUs (Intel Xeon)."]}}